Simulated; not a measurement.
{"property": "local vibrational modes of a defect", "host": "β-Si₃N₄", "formula": "Si3N4", "defect": "C on a site of N paired with a vacancy of N", "symbol": "C_N–v_N", "charge": "0", "space_group_of_the_host": "P6_3/m", "series": ["Local modes of C on a site of N paired with another defect, in β-Si₃N₄", "Local modes of C_N–v_N in β-Si₃N₄, by charge", "Local modes of C_N–v_N(0) across hosts"], "method": "Every value is calculated by DFT, and not measured, in the plane-wave PAW program VASP 6.6.1, and is in the meta-GGA r²SCAN unless it's under another method's name. The cell has 84 sites, on the lattice of r²SCAN in our DFT code, with one mean-value k-point, a cutoff of 500 eV and the PAW files C_GW_new, N_GW_new and Si. Each run began with a rough one in PBEsol. The form and spin that it starts from were the lowest at this charge in HSE06, in a search of many sites, shapes and spins in our DFT code, on an earlier build, in which this charge is stable for some Fermi levels. That leaves out states whose carrier spreads into the host's bands. Such a search misses a lower form in about 4% of cases. r²SCAN relaxed that start, and moved the light atom (C#1) by ±0.02 Å along three axes. The other force constants began as the perfect supercell's in r²SCAN, with guessed springs for new bonds. Those that a local mode needs were then calculated, by further moves along it, until at least 95% of it lay along calculated moves. That analysis is by our own code. To compare methods, the screened hybrid HSE06 and the GGAs PBEsol and RPBE were each set to relax the defect in that cell, and to move it there along the highest of those modes, up to three (only the highest of a degenerate set), allowing for a small change in their shape. All keep that one lattice. Each method's own would change its values. There is no dispersion term, spin–orbit coupling, temperature or zero-point expansion of the lattice.", "lab_check": "For modes of heavier atoms, r²SCAN passed a check against 45 measured lines in semiconductors, with none in an oxide. It found no mode for one. Its harmonic values of the rest were 2.0% off on average and 9% at worst, and its changes between defects in one host were 8% off, with the right sign in 269 of the 270 that were over 3%. HSE06 was about 2% off, and PBEsol and RPBE 3 to 4% too low. Over both H and heavier atoms, 45 isotope shifts were 4.6% off. Most of the measured lines were read in abstracts, reviews and tables, and no mode in a gap of the host's bands was among them.", "known_error": "In 95 defects in oxides, nitrides and other crystals with wide gaps, a cell of about twice this size changed local modes by 0.5% on average and 2.6% at most, but for one that relaxed otherwise. A 2×2×2 k-mesh changed those of about 120 defects by 0.2% on average and 3% at most. Harder PAW files at 950 eV changed 115 defects' modes by 0.5% on average and 7% at most. Moving every atom changed three defects' by at most 0.2%. A mode near a band's edge can count as local in one cell and not in another, and one can be missed if it's weakly localised, above all in a gap, or if it lies mostly on a displaced neighbour. Under 1,000 cm⁻¹ HSE06's values, which come from its forces, are now and then rough. ", "definitions": "A local mode here lies outside the perfect crystal's phonon bands (over 1% above their top, or in a gap and 2.5% clear of them), and has at least 30% of its kinetic energy on the light atoms and their neighbours. The defect's other atoms may have modes of their own, which are given apart, and only where they were calculated and lie over 2% above the bands. The point group is that of the atoms within about 3 Å of the defect, to 0.05 Å. Modes that it makes degenerate are given as one, at their mean, since the cell's shape and its k-points can split them, and can lower the point group too. Wavenumbers are harmonic unless they're called anharmonic, and are for each element's commonest isotope. Whether a mode shows in infrared absorption or Raman scattering isn't calculated. A light atom's force constants and own wavenumbers are with every other atom held, along its three principal axes, and aren't lines of a spectrum. Its quartiles are those of the wavenumbers among which its kinetic energy along that axis is shared once all atoms move. Inside the host's bands these are rough, since they rest mostly on the perfect crystal's force constants, and are no sharp lines. A small v is a vacancy.", "structure_in_r²SCAN": {"shape": "One C lies on a 3-fold site of N, with 3 Si at 1.68 to 1.77 Å. A 3-fold site of N is empty, 2.75 Å from the C.", "point_group": "Cs", "atoms_Å": {"C#1": "0.000 0.000 0.000", "Si#2": "-1.666 0.225 0.000", "Si#3": "0.834 -0.497 1.483", "Si#4": "0.841 -0.498 -1.479"}, "largest_force_left_eV/Å": 0.009}, "electrons_in_r²SCAN": {"net_spin_μB": 0, "least_gap_within_one_spin_at_the_k_point_eV": 3.57, "energies_of_other_net_spins_above_it_unrelaxed_eV": {"2 μB": 3.29}}, "top_of_the_host's_phonon_bands_in_r²SCAN": "1121 cm⁻¹, from the force constants of a perfect cell of 168 sites. Those lack the long-range field of the longest longitudinal optical waves, which may lie higher, or in a gap. Without that field a gap among the optical bands can also close, and a mode in it then isn't listed.", "local_modes": [{"r²SCAN_wavenumber_cm⁻¹": 1217, "degeneracy": 1, "lies": "9% above the host's phonon bands", "motion": "It mainly stretches Si#2–C#1.", "shares_of_its_kinetic_energy": {"C#1": 0.73, "Si#2": 0.18}, "moves_for_a_longest_of_1": {"C#1": "0.97 -0.24 0.00", "Si#2": "-0.32 0.03 0.00", "Si#3": "-0.05 0.03 -0.05", "Si#4": "-0.06 0.03 0.05"}, "changes_of_bonds_with_those_moves": {"C#1–Si#2": 1.32, "C#1–Si#3": -0.6, "C#1–Si#4": -0.61}, "direction_of_C#1's_move": "90° from the c axis", "isotopes_in_r²SCAN": [{"change": "¹³C in place of ¹²C at C#1", "wavenumber_cm⁻¹": 1182, "shift_cm⁻¹": -34.3}, {"change": "³⁰Si in place of ²⁸Si at Si#2", "wavenumber_cm⁻¹": 1210, "shift_cm⁻¹": -7.2}], "by_method_cm⁻¹": {"r²SCAN": 1217, "HSE06": 1221, "PBEsol": 1181, "RPBE": 1192, "r²SCAN with harder PAW files at 950 eV": 1221}, "methods'_range_as_%_of_their_mean": 3.3}], "light_atoms_in_r²SCAN": [{"atom": "C#1", "neighbours_Å": {"Si#2": 1.681, "Si#3": 1.772, "Si#4": 1.773}, "principal_axes": [{"axis": "0.97 -0.24 0.00", "force_constant_eV/Å²": 52.5, "own_wavenumber_cm⁻¹": 1091, "quartiles_cm⁻¹": [1080, 1220, 1220]}, {"axis": "0.00 0.00 1.00", "force_constant_eV/Å²": 38.2, "own_wavenumber_cm⁻¹": 930, "quartiles_cm⁻¹": [930, 990, 1050]}, {"axis": "-0.24 -0.97 0.00", "force_constant_eV/Å²": 7.05, "own_wavenumber_cm⁻¹": 400, "quartiles_cm⁻¹": [300, 350, 430]}]}], "bonds_by_method_Å": {"C#1–Si#2": {"r²SCAN": 1.681, "HSE06": 1.681, "PBEsol": 1.696, "RPBE": 1.694, "r²SCAN with harder PAW files at 950 eV": 1.683}}, "host_crystal": {"primitive_cell_Å": ["0.0000 0.0000 -2.9061", "3.8027 -6.5865 0.0000", "-7.6055 0.0000 0.0000"], "supercell_matrices": {"84 sites": [[2, 1, 0], [2, -1, -1], [-2, 0, -1]]}}, "run_times": ["r²SCAN relaxation, force constants and local modes, in VASP, in the small cell (83 atoms): 970 s on 16 vCPUs (AMD EPYC).", "HSE06 relaxation and displacements, in VASP, in the small cell (83 atoms): 769 s on 16 vCPUs (AMD EPYC).", "PBEsol relaxation and displacements, in VASP, in the small cell (83 atoms): 319 s on 16 vCPUs (AMD EPYC).", "RPBE relaxation and displacements, in VASP, in the small cell (83 atoms): 329 s on 16 vCPUs (AMD EPYC).", "r²SCAN relaxation and displacements, in VASP, in the small cell, with harder PAW files at 950 eV (83 atoms): 4,273 s on 16 vCPUs (Intel Xeon).", "r²SCAN single point at another spin, in VASP, in the small cell (83 atoms): 174 s on 16 vCPUs (AMD EPYC)."]}